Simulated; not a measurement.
{"series": "Adsorption of HCl on hydroxylated HfO₂", "what_changes": "its form and face", "about": "These values are gathered from the members' own records, and the series may have further members that aren't given here. A pair of members is compared in the methods that have both. The methods disagree on it if two put it in opposite orders, each by more than any stated margin, and it's otherwise too close to tell if one is within that margin. Signs are counted likewise. A percentage is null where the mean size is within the margin. Agreement between methods doesn't show that they're right.", "quantities": [{"quantity": "adsorption energy, in eV", "methods_and_checks": ["Plane-wave PAW DFT, with one adsorbate in a periodic slab's cell. A learned potential proposed the poses, r²SCAN+rVV10 relaxed the best, and the other functionals took its lowest structure, which they relaxed again on metals and left as it was elsewhere, so another form may be lower in them. Each value is for the lowest structure found in which the adsorbate stays whole, counted from the clean slab and the free adsorbate, and is negative for binding. A member that reacted in every start, or in effect in its lowest structure, is missing. Reactions weren't searched for and no barrier was calculated, so a member with no remark on a lower product may be only metastable too. Members can also differ in their cell, as each one's coverage shows, and unlike surfaces in their slab's thickness and in how fully they're ended."], "members": [{"member": "hydroxylated monoclinic HfO₂(-111), with 2.3 terminal OH and 2.3 bridging OH per nm²", "note": "0.8 per nm²; Cl bonded to the surface's Hf at 3.02 Å, hydrogen-bonded; the search also met a lower product of a reaction, at -1.68 eV in r²SCAN+rVV10; its class is unchecked against measurements", "r²SCAN+rVV10": -0.61, "rev-vdW-DF2": -0.51, "RPBE-D3": -0.47, "HSE06-D3": -0.6, "ωB97M-V": -0.59}, {"member": "hydroxylated monoclinic HfO₂(001), with 7.6 bridging OH per nm²", "note": "0.9 per nm²; hydrogen-bonded; the search also met a lower product of a reaction, at -1.60 eV in r²SCAN+rVV10; its class is unchecked against measurements", "r²SCAN+rVV10": -0.4, "rev-vdW-DF2": -0.34, "RPBE-D3": -0.33, "HSE06-D3": -0.4, "ωB97M-V": -0.31}, {"member": "amorphous HfO₂ with 6.7 OH per nm²", "note": "0.8 per nm²; hydrogen-bonded; the search also met a lower product of a reaction, at -1.62 eV in r²SCAN+rVV10; its class is unchecked against measurements", "r²SCAN+rVV10": -0.58, "rev-vdW-DF2": -0.53, "RPBE-D3": -0.58, "HSE06-D3": -0.59, "ωB97M-V": -0.43}], "agreement": {"margin": 0.05, "all methods": {"on_each_member's_sign": {"agree": 3, "disagree": 0}, "on_each_pair's_order": {"agree": 2, "disagree": 1}}, "rev-vdW-DF2 against r²SCAN+rVV10": {"on_each_member's_sign": {"agree": 3, "disagree": 0}, "on_each_pair's_order": {"agree": 2, "disagree": 0, "too_close_to_tell": 1}, "mean_difference": 0.07, "mean_absolute_difference_as_percent_of_the_mean_size": 13.2, "mean_absolute_difference_in_changes_between_members_as_percent_of_their_mean_size": 23.8}, "RPBE-D3 against r²SCAN+rVV10": {"on_each_member's_sign": {"agree": 3, "disagree": 0}, "on_each_pair's_order": {"agree": 2, "disagree": 0, "too_close_to_tell": 1}, "mean_difference": 0.07, "mean_absolute_difference_as_percent_of_the_mean_size": 13.2, "mean_absolute_difference_in_changes_between_members_as_percent_of_their_mean_size": 66.7}, "HSE06-D3 against r²SCAN+rVV10": {"on_each_member's_sign": {"agree": 3, "disagree": 0}, "on_each_pair's_order": {"agree": 2, "disagree": 0, "too_close_to_tell": 1}, "mean_difference": 0.0, "mean_absolute_difference_as_percent_of_the_mean_size": 1.3, "mean_absolute_difference_in_changes_between_members_as_percent_of_their_mean_size": 9.5}, "ωB97M-V against r²SCAN+rVV10": {"on_each_member's_sign": {"agree": 3, "disagree": 0}, "on_each_pair's_order": {"agree": 2, "disagree": 0, "too_close_to_tell": 1}, "mean_difference": 0.0867, "mean_absolute_difference_as_percent_of_the_mean_size": 16.4, "mean_absolute_difference_in_changes_between_members_as_percent_of_their_mean_size": 61.9}}}]}